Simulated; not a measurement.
{"series": "Local modes of v_N–H_i(+2) across hosts", "what_changes": "the host", "about": "These values are gathered from the members' own records, and the series may have further members that aren't given here. A pair of members is compared in the methods that have both. The methods disagree on it if two put it in opposite orders, each by more than any stated margin, and it's otherwise too close to tell if one is within that margin. Signs are counted likewise. A percentage is null where the mean size is within the margin. Agreement between methods doesn't show that they're right.", "quantities": [{"quantity": "the harmonic wavenumber of the highest local vibrational mode of the defect's light atoms and their neighbours, in cm⁻¹", "methods_and_checks": ["Plane-wave PAW DFT in VASP, by finite displacements, in cells of 64 to 224 sites. Each method relaxes the defect itself, on one fixed lattice. A mode counts as local only outside the host's phonon bands, so a defect with none may still vibrate faster than one whose mode lies in a gap between them. Another method's value is for the mode that is highest in r²SCAN, though it may not be that method's own highest. It's r²SCAN's value times their ratio, which may be from a smaller cell or fewer k-points. A small v is a vacancy. For modes of H, r²SCAN passed a check against 43 measured lines, mostly stretches, in Si, Ge, III–V and II–VI compounds and oxides. Taking the anharmonic fundamental where one is given, it was 3.3% off on average and 12% at worst, and its changes between defects in one host were 15% off, with the right sign in all 61 that were over 3%. Ten of those stretches have only a harmonic value, which was 5% too high on average. With the same anharmonic shifts, HSE06 was about 4% off (mostly too high), PBEsol 6% (mostly too low) and RPBE 3%."], "members": [{"member": "cubic BN", "note": "In r²SCAN it lies 1% above the host's phonon bands, but so near them that the longest longitudinal optical waves, which the cell lacks, may reach it. The light atom with the largest share is H (34%), which is nearest to B at 1.45 Å. The H is substitutional.", "r²SCAN": 1331.0, "HSE06": 1350.0}, {"member": "wurtzite AlN", "note": "In r²SCAN it lies 7% above the host's phonon bands. The light atom with the largest share is H (78%), which is nearest to Al at 2.01 Å and Al at 2.01 Å. The H is substitutional.", "r²SCAN": 962.0, "HSE06": 957.0, "PBEsol": 924.0, "RPBE": 932.0}, {"member": "wurtzite GaN", "note": "In r²SCAN it lies 4% above the host's phonon bands, but so near them that the longest longitudinal optical waves, which the cell lacks, may reach it. The light atom with the largest share is H (47%), which is nearest to Ga at 2.06 Å and Ga at 2.07 Å. The H is substitutional.", "r²SCAN": 776.0, "HSE06": 788.0, "PBEsol": 741.0, "RPBE": 766.0}, {"member": "β-Si₃N₄", "note": "In r²SCAN it lies 9% above the host's phonon bands. The light atom with the largest share is H (69%), which is nearest to Si at 1.75 Å and Si at 1.77 Å.", "r²SCAN": 1221.0, "HSE06": 1213.0, "PBEsol": 1235.0, "RPBE": 1256.0}], "agreement": {"margin": 10.0, "all methods": {"on_each_member's_sign": {"agree": 4, "disagree": 0}, "on_each_pair's_order": {"agree": 6, "disagree": 0}}, "HSE06 against r²SCAN": {"on_each_member's_sign": {"agree": 4, "disagree": 0}, "on_each_pair's_order": {"agree": 6, "disagree": 0}, "mean_difference": 4.5, "mean_absolute_difference_as_percent_of_the_mean_size": 1.0, "mean_absolute_difference_in_changes_between_members_as_percent_of_their_mean_size": 5.1}, "PBEsol against r²SCAN": {"on_each_member's_sign": {"agree": 3, "disagree": 0}, "on_each_pair's_order": {"agree": 3, "disagree": 0}, "mean_difference": -19.7, "mean_absolute_difference_as_percent_of_the_mean_size": 2.9, "mean_absolute_difference_in_changes_between_members_as_percent_of_their_mean_size": 11.7}, "RPBE against r²SCAN": {"on_each_member's_sign": {"agree": 3, "disagree": 0}, "on_each_pair's_order": {"agree": 3, "disagree": 0}, "mean_difference": -1.67, "mean_absolute_difference_as_percent_of_the_mean_size": 2.5, "mean_absolute_difference_in_changes_between_members_as_percent_of_their_mean_size": 14.6}}}]}